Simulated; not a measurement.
{"series": "Tensile strength of grain boundaries of Ir (fcc) with Th", "what_changes": "the boundary, and with it the coverage", "about": "These values are gathered from the members' own records, and the series may have further members that aren't given here. A pair of members is compared in the methods that have both. The methods disagree on it if two put it in opposite orders, each by more than any stated margin, and it's otherwise too close to tell if one is within that margin. Signs are counted likewise. A percentage is null where the mean size is within the margin. Agreement between methods doesn't show that they're right.", "quantities": [{"quantity": "the ideal tensile strength, in GPa", "methods_and_checks": ["Plane-wave PAW DFT in VASP 6.6.1 (our patched build, which its runs name), at 0 K, without vibrations or spin–orbit coupling. A periodic bicrystal is stretched along its boundaries' normal, with its width held at the bulk's and no shear strain, and its atoms are relaxed at each step. The strength is the highest normal stress on that path. r²SCAN, PBEsol and RPBE each have a path of their own, on their own lattice and with their own random shaking. The cell is too small for a crack or a dislocation to start locally, so this is an ideal strength, far above a real one. In our tests, other shaking and a finer k-mesh changed 15 strengths of six boundaries by a median 2%, but one by over 10% (Cu with Bi), and moved Cu's stresses before the peak by up to 9% of its strength, and Al's by about 5%. Merely rerunning an Ir boundary that rearranges changed its strength by up to 12%. Doubling the cell's narrow side lowered the strength of Mo's Σ5 (310) by 11%, and made the Σ3 (111) of Mo and W give way sooner too, but didn't change that of NiAl's Σ5 (310). A second code, our DFT code, with the unstretched cell's height and shear relaxed, gave seven r²SCAN strengths from 5% lower to 0.5% higher. This sort passed its lab check, of the sign of a guest's effect in metals, but with no margin. By the median of two or three boundaries, r²SCAN had the right sign for 36 of 37 pairs of guest and metal that mechanical tests find embrittled, and for 4 of 6 that they find strengthened. Three of those six changes are within 2% of zero, and it wrongly has Th weaken Ir by about 30%. Two more pairs had too few values. Most of the measurements are loose, and the strengths' sizes are unchecked."], "members": [{"member": "Σ5 (210)[001] symmetric tilt boundary, at 6.0 atoms per nm²", "note": "In r²SCAN and RPBE, the clean boundary has a step that didn't converge, so its highest stress is less sure. In r²SCAN, PBEsol and RPBE, the clean boundary gave way in part before its highest stress, so that is a rearranged structure's, and may depend much on the steps and the shaking.", "r²SCAN": 23.6, "PBEsol": 25.2, "RPBE": 21.4}, {"member": "Σ5 (310)[001] symmetric tilt boundary, at 4.3 atoms per nm²", "note": "In r²SCAN, the boundary with Th left its starting form before its highest stress, as neighbours slid by over 1 Å, so that is a rearranged structure's.", "r²SCAN": 24.1, "PBEsol": 26.4, "RPBE": 21.4}, {"member": "Σ9 (221)[1-10] symmetric tilt boundary, at 2.2 atoms per nm²", "note": "In r²SCAN, PBEsol and RPBE, the boundary with Th gave way in part before its highest stress, so that is a rearranged structure's, and may depend much on the steps and the shaking.", "r²SCAN": 21.4, "PBEsol": 23.7, "RPBE": 18.5}], "agreement": {"margin": 1.3, "all methods": {"on_each_member's_sign": {"agree": 3, "disagree": 0}, "on_each_pair's_order": {"agree": 2, "disagree": 0, "too_close_to_tell": 1}}, "PBEsol against r²SCAN": {"on_each_member's_sign": {"agree": 3, "disagree": 0}, "on_each_pair's_order": {"agree": 2, "disagree": 0, "too_close_to_tell": 1}, "mean_difference": 2.07, "mean_absolute_difference_as_percent_of_the_mean_size": 9.0, "mean_absolute_difference_in_changes_between_members_as_percent_of_their_mean_size": 25.9}, "RPBE against r²SCAN": {"on_each_member's_sign": {"agree": 3, "disagree": 0}, "on_each_pair's_order": {"agree": 2, "disagree": 0, "too_close_to_tell": 1}, "mean_difference": -2.6, "mean_absolute_difference_as_percent_of_the_mean_size": 11.3, "mean_absolute_difference_in_changes_between_members_as_percent_of_their_mean_size": 25.9}}}, {"quantity": "its change from that of the clean boundary, in per cent", "methods_and_checks": ["Plane-wave PAW DFT in VASP 6.6.1 (our patched build, which its runs name), at 0 K, without vibrations or spin–orbit coupling. A periodic bicrystal is stretched along its boundaries' normal, with its width held at the bulk's and no shear strain, and its atoms are relaxed at each step. The strength is the highest normal stress on that path. r²SCAN, PBEsol and RPBE each have a path of their own, on their own lattice and with their own random shaking. The cell is too small for a crack or a dislocation to start locally, so this is an ideal strength, far above a real one. In our tests, other shaking and a finer k-mesh changed 15 strengths of six boundaries by a median 2%, but one by over 10% (Cu with Bi), and moved Cu's stresses before the peak by up to 9% of its strength, and Al's by about 5%. Merely rerunning an Ir boundary that rearranges changed its strength by up to 12%. Doubling the cell's narrow side lowered the strength of Mo's Σ5 (310) by 11%, and made the Σ3 (111) of Mo and W give way sooner too, but didn't change that of NiAl's Σ5 (310). A second code, our DFT code, with the unstretched cell's height and shear relaxed, gave seven r²SCAN strengths from 5% lower to 0.5% higher. This sort passed its lab check, of the sign of a guest's effect in metals, but with no margin. By the median of two or three boundaries, r²SCAN had the right sign for 36 of 37 pairs of guest and metal that mechanical tests find embrittled, and for 4 of 6 that they find strengthened. Three of those six changes are within 2% of zero, and it wrongly has Th weaken Ir by about 30%. Two more pairs had too few values. Most of the measurements are loose, and the strengths' sizes are unchecked."], "members": [{"member": "Σ5 (210)[001] symmetric tilt boundary, at 6.0 atoms per nm²", "note": "In r²SCAN and RPBE, the clean boundary has a step that didn't converge, so its highest stress is less sure. In r²SCAN, PBEsol and RPBE, the clean boundary gave way in part before its highest stress, so that is a rearranged structure's, and may depend much on the steps and the shaking.", "r²SCAN": -26.6, "PBEsol": -29.7, "RPBE": -22.2}, {"member": "Σ5 (310)[001] symmetric tilt boundary, at 4.3 atoms per nm²", "note": "In r²SCAN, the boundary with Th left its starting form before its highest stress, as neighbours slid by over 1 Å, so that is a rearranged structure's.", "r²SCAN": -31.5, "PBEsol": -30.9, "RPBE": -21.8}, {"member": "Σ9 (221)[1-10] symmetric tilt boundary, at 2.2 atoms per nm²", "note": "In r²SCAN, PBEsol and RPBE, the boundary with Th gave way in part before its highest stress, so that is a rearranged structure's, and may depend much on the steps and the shaking.", "r²SCAN": -35.2, "PBEsol": -33.8, "RPBE": -35.3}], "agreement": {"margin": 10.0, "all methods": {"on_each_member's_sign": {"agree": 3, "disagree": 0}, "on_each_pair's_order": {"agree": 0, "disagree": 0, "too_close_to_tell": 3}}, "PBEsol against r²SCAN": {"on_each_member's_sign": {"agree": 3, "disagree": 0}, "on_each_pair's_order": {"agree": 0, "disagree": 0, "too_close_to_tell": 3}, "mean_difference": -0.367, "mean_absolute_difference_as_percent_of_the_mean_size": 5.5, "mean_absolute_difference_in_changes_between_members_as_percent_of_their_mean_size": null}, "RPBE against r²SCAN": {"on_each_member's_sign": {"agree": 3, "disagree": 0}, "on_each_pair's_order": {"agree": 0, "disagree": 0, "too_close_to_tell": 3}, "mean_difference": 4.67, "mean_absolute_difference_as_percent_of_the_mean_size": 15.2, "mean_absolute_difference_in_changes_between_members_as_percent_of_their_mean_size": null}}}]}